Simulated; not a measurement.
{"formula": "Rb2Pt3PuS6", "space_group": "Fmmm", "property": "orbital make-up of the electronic states", "method": {"name": "r²SCAN+rVV10, with Löwdin's projections of the states", "program": "our DFT code", "known_error": "In our tests on 61 crystals, our DFT code and VASP agreed within 0.05 eV on a centre and 1 point on a share nine times in ten, but another choice of orbitals often changes a share by 10 to 60% of itself, and typically moves a centre by 0.1 eV, or by 0.3 for an early metal's d and 0.7 for a metal's p."}, "notes": ["Our DFT code projects the states on free atoms' orbitals, made orthogonal by Löwdin's method, and our own script averages over energy, so counts and shares are approximate.", "A shell's centre is the mean energy of the middle 80% of its filled states, over all its element's atoms, and its marks are the means around their 10% and 90% points. Its count includes its share of the bonds, so a formally empty shell has one too.", "Energies are from the valence-band top, and states are counted down to −12 eV, or −17 for Rb 4p, Pu 6d and S 3p. A shell may have gaps between its marks, so its centre is a mean and needn't be a level. Weight in a distant band can pull a mark far out, and the centre too.", "In reality the 5f states of Pu are much changed by spin–orbit coupling and by correlation, which are left out, so their figures are only a rough guide.", "The shares of the highest filled and the lowest empty state are means over any states that are degenerate with them. Those within 0.3 eV can differ, since a flatter band nearby can outweigh that state.", "The rest of the states lies in shells that aren't named, such as most elements' outer s, or in no orbital, as between the atoms. Most metals' empty p shells aren't projected on, so their neighbours' counts and shares take in part of that weight.", "The d shell of Pu is wide enough to take in part of the neighbours' states, so its weight in the filled states can be too high.", "These states are calculated without spin–orbit coupling, which would split Pt 5d and Rb 4p.", "The remaining notes are on the crystal's structure and ground state.", "A partly filled 5f shell has several states in r²SCAN, and a calculation can end in one that is up to 0.1 eV per atom above the lowest, with another gap and another ranking of the magnetic orders.", "r²SCAN puts the filled 5f levels of plutonium too high and the empty ones too low, so the real gap may be much wider than r²SCAN's.", "The ground state leaves out spin–orbit coupling, which may narrow its gap.", "r²SCAN+rVV10 can choose the wrong magnetic order, or give one to a crystal that really has none."], "caution": "The crystal's structure or ground state is in some doubt; see the notes after the results.", "structure": {"cell": {"a": 9.689, "b": 14.308, "c": 16.8}, "sites": [["Rb", "8f", 0.25, 0.25, 0.25], ["Rb", "8h", 0, 0.1948, 0], ["Pt", "8g", 0.3304, 0, 0], ["Pt", "16n", 0.1641, 0, 0.1595], ["Pu", "8i", 0, 0, 0.3315], ["S", "16m", 0, 0.112, 0.1984], ["S", "32p", 0.1916, 0.1131, 0.3999]], "relaxed_in": "r²SCAN+rVV10", "starting_structure": "a guess, made by putting other elements into another crystal's structure, and relaxing or resizing it with learned potentials"}, "values": {"filled_shells": {"Rb 4p": {"electrons_per_atom": 6.0, "centre_eV": -10.44, "lower_mark_eV": -10.6, "upper_mark_eV": -10.3}, "Pt 5d": {"electrons_per_atom": 8.6, "centre_eV": -2.61, "lower_mark_eV": -5.1, "upper_mark_eV": -0.4}, "Pu 6d": {"electrons_per_atom": 2.5, "centre_eV": null, "lower_mark_eV": null, "upper_mark_eV": -0.7}, "Pu 5f": {"electrons_per_atom": 5.1, "centre_eV": -0.84, "lower_mark_eV": -2.2, "upper_mark_eV": -0.1}, "S 3p": {"electrons_per_atom": 4.5, "centre_eV": -2.8, "lower_mark_eV": -5.3, "upper_mark_eV": -0.4}}, "shares_within_0.3_eV_of_the_valence_band_top_percent": {"S 3p": 34, "Pt 5d": 33, "Pu 5f": 27, "Pu 6d": 2, "the rest": 3}, "shares_within_0.3_eV_of_the_conduction_band_bottom_percent": {"Pu 5f": 74, "S 3p": 15, "Pt 5d": 9, "Pu 6d": 1, "the rest": 2}, "shares_of_the_highest_filled_state_percent": {"S 3p": 44, "Pu 5f": 29, "Pt 5d": 24, "Pu 6d": 1, "the rest": 1}, "shares_of_the_lowest_empty_state_percent": {"Pu 5f": 73, "S 3p": 15, "Pt 5d": 9, "Pu 6d": 1, "the rest": 2}}, "ground_state": {"method": "r²SCAN+rVV10", "program": "our DFT code", "energy_above_hull_meV_per_atom": 0, "magnetic_order": "antiferromagnetic"}, "notes_on_the_results": {"notes": ["Part of Pu 6d lies far down, among the s bands, which pull its lower mark down to −12.8 eV, and can pull its centre too, which comes out at −4.63 eV, so neither is given as a value.", "The highest energy at which Rb 4p holds most of the states is −10.21 eV, and the next band begins 4.00 eV above that.", "The remaining notes are on the crystal's structure and ground state.", "The ground state's moments on plutonium are the spins alone, without the orbital moments that spin–orbit coupling brings. The real moments on plutonium, and their order, may be quite different, or they may vanish."]}, "run_times": {"this_property": ["Our DFT code, r²SCAN+rVV10 single point with density of states (24 atoms, 4×4×4 k-mesh, 8×8×8 k-mesh for the density of states, spin-polarised): 13 min on 16 vCPUs (Intel Xeon)."]}}